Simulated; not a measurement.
{"formula": "La3Y2Ga3O12", "space_group": "Ia-3d", "property": "band gap", "method": {"name": "HSE06, without phonons or spin–orbit coupling, but for the values that name the coupling", "program": "dft", "known_error": "In our tests on crystals other than halides to which it gave 4 to 6 eV, HSE06 missed 14 measured band gaps by 0.4 eV on average, nearly always too narrow, and 28 edges of absorption by as much, either way."}, "structure": {"cell": {"a": 13.125}, "sites": [["La", "24c", 0.125, 0, 0.25], ["Y", "16a", 0, 0, 0], ["Ga", "24d", 0.375, 0, 0.25], ["O", "96h", 0.0322, 0.057, 0.6583]], "relaxed_in": "r²SCAN", "starting_structure": "a guess, made by putting other elements into another crystal's structure, and relaxing or resizing it with learned potentials"}, "values": {"band_gap_eV": 4.79, "gap_type": "direct", "valence_top_at": "Γ", "conduction_bottom_at": "Γ", "least_direct_gap_eV": 4.79, "band_gap_with_spin_orbit_eV": 4.78}, "ground_state": {"method": "r²SCAN", "program": "dft", "energy_above_hull_meV_per_atom": 0, "band_gap_eV": 3.74, "magnetic_order": "none"}, "notes_on_the_results": {"notes": ["The gap with spin–orbit coupling is HSE06's, less the 0.01 eV that the coupling takes from the gap in r²SCAN on this structure."]}, "run_times": {"this_property": ["HSE06 single point (80 atoms, 2×2×2 k-mesh): 65 s on 32 vCPUs (AMD EPYC).", "r²SCAN+SOC single point with band energies (80 atoms, 2×2×2 k-mesh, with a search for the band edges over many further k-points): 1.7 min on 16 vCPUs (AMD EPYC).", "Together these used 62 vCPU-minutes.", "Of these, the runs added for a study of the band edges with spin–orbit coupling (methods run: r²SCAN+SOC) used 27 vCPU-minutes.", "A calculation may also rest on runs that weren't added for it."]}}